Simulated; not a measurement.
{"material": "P6₃/mmc Tb(0001) on P6₃/mmc CuScO₂(10-10)", "family": "metals on semiconductors and insulators", "design": {"substrate": "CuScO2", "film": "Tb", "fit": 1}, "method": "One abrupt interface between two stoichiometric slabs in vacuum, at 0 K, with the film strained to the substrate. Indices are on the axes of each space group's standard setting. Each crystal was relaxed beforehand in r²SCAN+rVV10 in VASP. The learned potential PET-MAD ranked its faces and endings, and with D3 chose the arrangement, and but for magnetic metals and some other magnets set the film's thinning and inner displacements and each slab's far face, which DFT holds as they are. r²SCAN+rVV10 in our DFT code (PAW, 480 eV, dipole correction) relaxed up to 6 Å on each side of the interface, and the same atoms of each slab alone, for up to three pairs of endings. The values are those of the pair with the highest work of separation less the cost of its two cuts, which is the potential's less what the bare slabs gain in DFT. Band edges are those of the unstrained bulk crystals in HSE06, plus any spin–orbit shift from r²SCAN in VASP, lined up by the atoms' potentials in each slab's middle, and followed to the interface along any field there.", "check_against_measurements": {"summary": "The barriers were compared with published measurements on 249 pairs, whatever face was measured and with a pair's two barriers related by its measured gap, and were 0.45 eV off for electrons and 0.53 for holes (root mean square), with the largest misses on wide gaps. Their differences between two substrates under one metal beat predicting none, though for electrons only narrowly without the gaps of over 5 eV, but those between two metals on one substrate didn't: they were 0.44 eV off against 0.38, though 70% of those measured at 0.2 eV or more had the right sign. The works were compared with those of 62 pairs, mostly from liquid drops on ceramics or glass and then raised by 28% (the median by which the solid metals' calculated surface energies exceed their liquids' measured surface tensions), and were 0.76 J/m² too high on average, most of all on nitrides, SiC and diamond, and their differences were worse than predicting none (1.04 against 0.54 J/m²). The dipole is unchecked. Where two metals' barriers were calculated to differ by 0.65 eV or more, the measured difference was typically a third of that, so a ranking of metals is the calculation's, and may not hold in real contacts. The 25 electron barriers that were calculated at 0.6 eV or less, with 1.5 eV or more for holes, were 0.5 eV too low on average. About a fifth of the library was added after this comparison: most of its magnets, ordered alloys and semimetals, every crystal of over 24 atoms, and those with Pr, Nd or a noble gas. Eleven electron barriers with those metals, seven of them Cr's, were then 0.77 eV off, or 0.43 without Cr on BN, which was 2.2 eV too low. Three more were stopped unfinished.", "properties": {"electron barrier": {"bar": "missed, with an error in a change of substrate of 0.63 eV, against a bar of 0.40 and 1.31 for predicting no change", "least_change_taken_as_resolved": "0.65 eV"}, "hole barrier": {"bar": "missed, with an error in a change of substrate of 0.80 eV, against a bar of 0.40 and 1.71 for predicting no change", "least_change_taken_as_resolved": "0.8 eV"}}, "failed": {"a barrier's change between two metals on one substrate": "an error of 0.44 eV, against a bar of 0.40 and 0.38 for predicting no change", "work of separation": "an error in a change of 1.04 J/m², against a bar of 0.45 and 0.54 for predicting no change"}}, "known_limit": "Against measurements of liquid metals on crystals with a gap, this method's works of separation did worse than predicting no change. They are those of ideal, clean faces, and can be many times the measured ones, above all on diamond, SiC and nitrides. Where our DFT code holds a lanthanide's 4f shell in the core, it uses pslibrary's PAW files with an added f projector. That projector was set by agreement with VASP, so a repeat in VASP isn't wholly independent.", "warnings": ["The 4f electrons of Tb are held in the core, as for a trivalent atom, by pslibrary's PAW files with an added f projector that was set by agreement with VASP.", "Nothing tests how far the two crystals would react in time, or whether this interface could be grown. Other faces, endings or oxygen contents can give very different values."], "caution": "Some of these results are doubtful; see the notes after them.", "substrate": {"formula": "CuScO2", "space_group": "P6_3/mmc", "lattice_lengths_A": [3.212, 3.212, 11.378], "face": "(10-10)", "cells_in_the_ending": 1, "outer_planes_before_relaxing": "CuO₂, Sc₂ at 0.9 Å, CuO₂ at 1.9 Å, CuO₂ at 2.8 Å", "on_the_relaxed_bare_face": "each element's outermost atom lies at a depth of 0.0 Å for O, 0.1 Å for Cu and 0.9 Å for Sc", "hse06_gap_eV": 3.65, "r2scan_rvv10_gap_without_spin_orbit_coupling_eV": 2.55, "spin_orbit_coupling_included": true, "bare_ionisation_energy_eV": 5.73, "bare_electron_affinity_eV": 2.08}, "film": {"formula": "Tb", "space_group": "P6_3/mmc", "lattice_lengths_A": [3.636, 3.636, 5.632], "face": "(0001)", "cells_in_the_ending": 1, "outer_planes_before_relaxing": "Tb, Tb at 2.8 Å", "note": "The lattice lengths are the unstrained crystal's, and the bare levels the strained film's.", "bare_work_function_eV": 3.28}, "fit": "6 cells of Tb(0001) on 2 of CuScO₂(10-10), with [1-100] along [1-210], in 73.1 Å² and 142 atoms; the film is strained by +4.3% and +2.0% in the plane and −2.0% along its normal", "values": {"electron_barrier_eV": 1.6, "hole_barrier_eV": 2.05, "work_of_separation_J_per_m2": 2.67, "shortest_distance_across_A": 2.17, "interface_dipole_eV": -0.4}, "standard_errors": {}, "definitions": {"electron_barrier_eV": "The substrate's conduction edge less the Fermi level.", "hole_barrier_eV": "The Fermi level less the substrate's valence edge.", "work_of_separation_J_per_m2": "The energy to part the interface into two relaxed slabs, with the film still strained.", "shortest_distance_across_A": "The shortest distance between an atom of the substrate and one of the film.", "interface_dipole_eV": "How far joining raises the film's levels against the substrate's, from where a common vacuum level puts them."}, "search": ["the learned potential PET-MAD, with D3's dispersion, relaxed 32 placings, and has a work of separation of 2.72 J/m² for this one", "CuScO₂ ends, before relaxing and in one cell of its face, in CuO₂, Sc₂ at 0.9 Å, CuO₂ at 1.9 Å, CuO₂ at 2.8 Å", "Tb ends, before relaxing and in one cell of its face, in Tb, Tb at 2.8 Å", "the potential has no spin, and was given Y in place of Tb"], "other_endings": [], "bonding": "shortest distance across 2.17 Å (Tb–O, the film's atom first); contacts within 1.17 times their covalent radii and 0.7 Å of both atoms' shortest: Tb–O 16.4 per nm² at 2.17–2.42 Å, Tb–Cu 4.1 per nm² at 2.61–2.89 Å", "structure": {"cell_A": [[6.424, 0.0, 0.0], [0.0, 11.378, 0.0], [0.0, 0.0, 44.8]], "symbols": "Cu O O Sc Sc Cu O O Cu O O Sc Sc Cu O O Cu O O Sc Sc Cu O O Cu O O Sc Sc Cu O O Cu O O Sc Sc Cu O O Cu O O Sc Sc Cu O O Cu O O Sc Sc Cu O O Cu O O Sc Sc Cu O O Cu O O Sc Sc Cu O O Cu O O Sc Sc Cu O O Cu O O Sc Sc Cu O O Cu O O Sc Sc Cu O O Cu O O Sc Sc Cu O O Cu O O Sc Sc Cu O O Tb Tb Tb Tb Tb Tb Tb Tb Tb Tb Tb Tb Tb Tb Tb Tb Tb Tb Tb Tb Tb Tb Tb Tb Tb Tb Tb Tb Tb Tb", "substrate_atoms": 112, "positions_from_the_learned_potential_A": [[1.6, 2.84, 6.69], [1.61, 1.02, 6.64], [1.6, 4.66, 6.65], [6.42, 0.2, 7.52], [6.42, 5.48, 7.52], [1.61, 8.53, 8.52], [1.61, 10.36, 8.38], [1.61, 6.71, 8.37], [6.42, 2.84, 9.38], [0.0, 1.02, 9.38], [6.42, 4.67, 9.38], [1.61, 11.32, 10.25], [1.6, 5.74, 10.25], [0.0, 8.53, 11.16], [0.0, 10.35, 11.19], [6.42, 6.72, 11.19], [1.61, 2.84, 12.09], [1.61, 1.02, 12.09], [1.61, 4.67, 12.09], [0.0, 0.0, 13.02], [0.0, 5.69, 13.02], [1.61, 8.53, 13.95], [1.61, 10.36, 13.95], [1.61, 6.71, 13.95], [0.0, 2.84, 14.87], [0.0, 1.02, 14.87], [0.0, 4.67, 14.87], [1.61, 0.0, 15.8], [1.61, 5.69, 15.8], [3.21, 8.53, 16.73], [3.21, 10.36, 16.73], [3.21, 6.71, 16.73], [1.61, 2.84, 17.65], [1.61, 1.02, 17.65], [1.61, 4.67, 17.65], [0.0, 0.0, 18.58], [0.0, 5.69, 18.58], [1.61, 8.53, 19.51], [1.61, 10.36, 19.51], [1.61, 6.71, 19.51], [0.02, 2.85, 20.39], [6.42, 1.03, 20.45], [6.41, 4.68, 20.47], [1.59, 11.36, 21.3], [1.58, 5.73, 21.32], [3.19, 8.5, 22.34], [3.18, 10.32, 22.17], [3.2, 6.67, 22.28], [1.42, 2.88, 23.62], [1.71, 1.01, 23.38], [1.53, 4.77, 23.41], [0.02, 0.15, 24.04], [0.0, 6.11, 24.04], [1.6, 8.82, 24.74], [6.34, 11.37, 26.12], [0.37, 5.7, 26.08], [4.82, 2.84, 6.69], [4.82, 1.02, 6.64], [4.81, 4.66, 6.65], [3.21, 0.2, 7.52], [3.2, 5.48, 7.52], [4.82, 8.53, 8.52], [4.82, 10.36, 8.38], [4.82, 6.71, 8.37], [3.21, 2.84, 9.38], [3.21, 1.02, 9.38], [3.21, 4.67, 9.38], [4.82, 11.32, 10.25], [4.82, 5.74, 10.25], [3.21, 8.53, 11.16], [3.21, 10.35, 11.19], [3.21, 6.72, 11.19], [4.82, 2.84, 12.09], [4.82, 1.02, 12.09], [4.82, 4.67, 12.09], [3.21, 0.0, 13.02], [3.21, 5.69, 13.02], [4.82, 8.53, 13.95], [4.82, 10.36, 13.95], [4.82, 6.71, 13.95], [3.21, 2.84, 14.87], [3.21, 1.02, 14.87], [3.21, 4.67, 14.87], [4.82, 0.0, 15.8], [4.82, 5.69, 15.8], [6.42, 8.53, 16.73], [6.42, 10.36, 16.73], [6.42, 6.71, 16.73], [4.82, 2.84, 17.65], [4.82, 1.02, 17.65], [4.82, 4.67, 17.65], [3.21, 0.0, 18.58], [3.21, 5.69, 18.58], [4.82, 8.53, 19.51], [4.82, 10.36, 19.51], [4.82, 6.71, 19.51], [3.18, 2.86, 20.39], [3.21, 1.03, 20.46], [3.22, 4.68, 20.48], [4.84, 11.36, 21.34], [4.85, 5.75, 21.34], [5.91, 8.81, 23.48], [0.04, 10.41, 22.31], [0.01, 6.83, 22.2], [5.57, 3.29, 24.75], [4.76, 0.85, 23.32], [4.94, 4.86, 23.5], [3.25, 11.2, 24.0], [3.22, 5.63, 24.08], [3.89, 8.16, 24.68], [3.67, 11.32, 26.03], [3.0, 5.28, 26.11], [1.62, 3.55, 38.16], [2.66, 1.66, 35.48], [1.62, 3.57, 32.68], [2.65, 1.75, 29.81], [1.49, 3.77, 26.59], [1.62, 7.35, 38.16], [2.66, 5.46, 35.48], [1.62, 7.36, 32.68], [2.63, 5.44, 29.98], [1.85, 7.2, 26.88], [4.83, 5.45, 38.16], [5.87, 3.56, 35.48], [4.83, 5.46, 32.68], [5.91, 3.52, 29.87], [4.91, 5.41, 27.11], [1.62, 11.14, 38.16], [2.66, 9.25, 35.48], [1.62, 11.15, 32.68], [2.72, 9.18, 29.88], [1.81, 11.03, 27.12], [4.83, 9.24, 38.16], [5.87, 7.35, 35.48], [4.83, 9.26, 32.68], [5.89, 7.44, 29.83], [5.09, 9.48, 26.59], [4.83, 1.66, 38.16], [5.87, 11.15, 35.48], [4.83, 1.67, 32.68], [5.86, 11.12, 29.97], [4.96, 1.54, 26.91]], "relaxed_positions_A": [[1.6, 2.84, 6.69], [1.61, 1.02, 6.64], [1.6, 4.66, 6.65], [6.42, 0.2, 7.52], [6.42, 5.48, 7.52], [1.61, 8.53, 8.52], [1.61, 10.36, 8.38], [1.61, 6.71, 8.37], [6.42, 2.84, 9.38], [0.0, 1.02, 9.38], [6.42, 4.67, 9.38], [1.61, 11.32, 10.25], [1.6, 5.74, 10.25], [0.0, 8.53, 11.16], [0.0, 10.35, 11.19], [6.42, 6.72, 11.19], [1.61, 2.84, 12.09], [1.61, 1.02, 12.09], [1.61, 4.67, 12.09], [0.0, 0.0, 13.02], [0.0, 5.69, 13.02], [1.61, 8.53, 13.95], [1.61, 10.36, 13.95], [1.61, 6.71, 13.95], [0.0, 2.84, 14.87], [0.0, 1.02, 14.87], [0.0, 4.67, 14.87], [1.61, 0.0, 15.8], [1.61, 5.69, 15.8], [3.21, 8.53, 16.73], [3.21, 10.36, 16.73], [3.21, 6.71, 16.73], [1.61, 2.84, 17.65], [1.61, 1.02, 17.65], [1.61, 4.67, 17.65], [0.0, 0.0, 18.58], [0.0, 5.69, 18.58], [1.61, 8.53, 19.51], [1.61, 10.36, 19.51], [1.61, 6.71, 19.51], [0.03, 2.86, 20.35], [6.42, 1.05, 20.41], [6.42, 4.66, 20.43], [1.59, 11.38, 21.33], [1.57, 5.73, 21.35], [3.22, 8.49, 22.32], [3.18, 10.31, 22.12], [3.21, 6.66, 22.26], [1.45, 2.9, 23.48], [1.75, 1.03, 23.32], [1.5, 4.8, 23.37], [0.02, 0.28, 24.06], [-0.03, 6.19, 24.03], [1.58, 8.86, 24.71], [6.29, 11.42, 26.12], [0.34, 5.71, 26.04], [4.82, 2.84, 6.69], [4.82, 1.02, 6.64], [4.81, 4.66, 6.65], [3.21, 0.2, 7.52], [3.2, 5.48, 7.52], [4.82, 8.53, 8.52], [4.82, 10.36, 8.38], [4.82, 6.71, 8.37], [3.21, 2.84, 9.38], [3.21, 1.02, 9.38], [3.21, 4.67, 9.38], [4.82, 11.32, 10.25], [4.82, 5.74, 10.25], [3.21, 8.53, 11.16], [3.21, 10.35, 11.19], [3.21, 6.72, 11.19], [4.82, 2.84, 12.09], [4.82, 1.02, 12.09], [4.82, 4.67, 12.09], [3.21, 0.0, 13.02], [3.21, 5.69, 13.02], [4.82, 8.53, 13.95], [4.82, 10.36, 13.95], [4.82, 6.71, 13.95], [3.21, 2.84, 14.87], [3.21, 1.02, 14.87], [3.21, 4.67, 14.87], [4.82, 0.0, 15.8], [4.82, 5.69, 15.8], [6.42, 8.53, 16.73], [6.42, 10.36, 16.73], [6.42, 6.71, 16.73], [4.82, 2.84, 17.65], [4.82, 1.02, 17.65], [4.82, 4.67, 17.65], [3.21, 0.0, 18.58], [3.21, 5.69, 18.58], [4.82, 8.53, 19.51], [4.82, 10.36, 19.51], [4.82, 6.71, 19.51], [3.18, 2.86, 20.35], [3.21, 1.05, 20.41], [3.21, 4.67, 20.45], [4.84, 11.4, 21.36], [4.85, 5.71, 21.36], [5.85, 8.99, 23.57], [0.03, 10.48, 22.31], [-0.0, 6.8, 22.14], [5.59, 3.22, 24.57], [4.73, 0.88, 23.28], [4.94, 4.85, 23.46], [3.26, 11.16, 23.99], [3.22, 5.59, 24.08], [3.87, 8.11, 24.67], [3.63, 11.4, 26.01], [2.96, 5.2, 26.1], [1.65, 3.57, 38.04], [2.69, 1.68, 35.37], [1.65, 3.58, 32.56], [2.66, 1.77, 29.74], [1.4, 3.76, 26.51], [1.65, 7.36, 38.04], [2.69, 5.48, 35.37], [1.65, 7.38, 32.56], [2.65, 5.43, 29.91], [1.84, 7.2, 26.8], [4.86, 5.47, 38.04], [5.9, 3.58, 35.37], [4.86, 5.48, 32.56], [5.96, 3.49, 29.8], [4.88, 5.51, 27.09], [1.65, 11.16, 38.04], [2.69, 9.27, 35.37], [1.65, 11.17, 32.56], [2.77, 9.11, 29.8], [1.79, 11.0, 27.09], [4.86, 9.26, 38.04], [5.9, 7.37, 35.37], [4.86, 9.27, 32.56], [5.94, 7.49, 29.77], [5.06, 9.52, 26.51], [4.86, 1.68, 38.04], [5.9, 11.16, 35.37], [4.86, 1.69, 32.56], [5.85, 11.12, 29.93], [4.92, 1.6, 26.86]], "largest_force_eV_per_A": 0.061}, "notes_on_the_results": {"warnings": ["The joined cell has rearranged, moving an atom of O in CuScO₂ by 2.6 Å, and another search could end elsewhere.", "The crystals have begun to react or mix, and the values include that. These atoms have lost at least half of their shortest bonds to their own crystal, and are bonded to the other: 4 Cu of CuScO₂ (from O to Tb) and 4 O of CuScO₂ (from Cu to Tb)."]}, "run_times": ["structure search with the learned potential PET-MAD and D3 (142 atoms): 366 s on 16 vCPUs (AMD EPYC).", "r²SCAN+rVV10 potentials and edges of a bulk crystal in our DFT code (8 atoms): 4 s on 16 vCPUs (AMD EPYC).", "HSE06 band edges of a bulk crystal in our DFT code (8 atoms): 6 s on 16 vCPUs (AMD EPYC).", "r²SCAN+rVV10 relaxation of a slab in our DFT code, 2 runs (112 to 142 atoms): 71 to 1,356 s each on 16 vCPUs (AMD EPYC, Intel Xeon).", "r²SCAN+rVV10 single point of a slab in our DFT code (142 atoms): 282 s on 60 vCPUs (Intel Xeon).", "r²SCAN+rVV10 single point of a slab in our DFT code (112 atoms): 145 s on 16 vCPUs (Intel Xeon).", "r²SCAN+rVV10 relaxation of a slab in our DFT code (30 atoms): 52 s on 16 vCPUs (AMD EPYC).", "r²SCAN+rVV10 single point of a slab in our DFT code (30 atoms): 113 s on 16 vCPUs (AMD EPYC)."]}